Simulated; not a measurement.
{"reaction": "Ga(C2H5)3 + H → Ga(C2H4)(C2H5)2 + H2", "what": "Abstraction in the gas: H takes H from C.", "about": "One reaction of two uncharged molecules in the gas. The first is a precursor for atomic layer or chemical vapour deposition, a fragment of one or the product of its earlier exchanges, and the other a co-reactant, etchant, by-product or radical that it may meet. Such reactions run where doses overlap, and are only analogues of those on a surface. The reaction was listed by rule, so the same pair may react faster in another way, and its molecules may never have been made. Each is taken as a monomer, though some, such as BH3 and many of Al's, dimerise. Formulas show which atoms are joined, and no multiple bonds.", "method": {"program": "PySCF 2.15.1, in Gaussian basis sets with density fitting. Elements beyond Kr have scalar-relativistic core potentials, and lighter ones no relativity.", "search": "The learned potential OrbMol-v2 searched each molecule's shapes, conformers and spins. It sought the path from random guesses with the bonds half made, and by drawing the free molecules together, and followed each saddle down on both sides. Isomers of one complex are taken to interconvert freely.", "structures": "The lowest few forms of each molecule and the lowest path's saddles were relaxed in ωB97X-D3(BJ), in def2-TZVP with def2-SVP on C and H. So were that path's intermediates, and the reactants' complex and the deepest one where the potential binds them by over 34 kJ/mol, in one whole spin. That functional also gave the harmonic vibrations (by finite differences), the dipoles, the Mayer bond orders and the Hirshfeld charges, whose free atoms are spherical, spin-restricted Hartree–Fock ones.", "energies": "Single points on those structures in def2-TZVPD, with no counterpoise correction. ωB97M-V is the main method, and each molecule has the spin that is lowest in it. Open shells are unrestricted, and so is a singlet saddle, pair's complex or molecule with a partly filled d shell, where ωB97X-D3(BJ) finds that lower. Those states were tested for stability only in that functional, from which the others start. The d⁰ molecules of Cr, Ru and Os were tested too, unless a doubt says otherwise, but are taken as open shells only where all four functionals prefer that by 8 kJ/mol or more, since exact exchange favours it. Other singlet molecules are restricted and untested. r²SCAN has no exact exchange, and usually puts barriers too low. Spin–orbit coupling is left out, but for the levels of free O, OH and halogen atoms, which are from separate first-order PBE0 runs in our DFT code.", "thermal_terms": "Ideal gases at 1 bar, of rigid rotors with unscaled harmonic vibrations, each in one conformer. The entropy of modes under about 100 cm⁻¹ is damped by Grimme's formula. All the methods share these terms.", "rates": "Transition-state theory from the free reactants over each saddle, with Eckart's tunnelling. That is in series with their meeting, as hard spheres 5 Å across, and with the products' parting, by detailed balance with such a meeting (or for a single product, with its falling apart at kT/h). They're forward rates, in the limit of high pressure, with any complex in a steady state. An error of 10 kJ/mol changes one eightfold at 300 °C. The shared entropies' error can be tenfold too, and isn't in the spread."}, "known_errors": ["Against measurements on small molecules, ωB97M-V missed three of our five marks. Its reaction enthalpies are off by 7 kJ/mol on average (8%) in 27 cases with no transition metal, which passed, and by 20 (24%) in 14 with one, which missed. Its 16 rates of abstraction are off threefold on average, which passed. Its 12 other rates are off twentyfold, and their changes between like cases by 106%, which missed. The worst are its only two of transition metals: Ti(NMe2)4 with NH3 is ten million times too slow, for no known reason, and Fe(CO)4 with H2, which changes spin, 20,000 times too fast. Its 20 activation energies are off by 7 kJ/mol (42%), which missed. In that order CCSD(T), which lacks that Ti case, is off by 6%, 16%, elevenfold, eightfold and 21%. Four more cases have no calculated rate. Nearly all the rates are of silanes and germanes, and none is of Mo, W, Ru, Rh or Ir, nor of an exchange between centres, a silylation, an addition to an oxo or a transfer of O.", "In 47 random cases with a rate, most of them small, a separate search from other random starts gave one over ten times higher in 1 (2%), by 300,000 times, and over ten times lower in 2.", "DFT refines only the potential's lowest saddle for a stage, unless that fails. "], "molecules": {"Ga(C2H5)3": {"spin": "singlet", "reacting_bonds": ["C–H 1.10 Å, order 0.97"], "charges_e": ["Ga +0.50", "C -0.13"], "dipole_D": 0.0, "symmetry_number": 3}, "H": {"spin": "doublet", "dipole_D": 0.0, "symmetry_number": 1}, "Ga(C2H4)(C2H5)2": {"spin": "doublet", "charges_e": ["Ga +0.42"], "dipole_D": 0.23, "symmetry_number": 1}, "H2": {"spin": "singlet", "reacting_bonds": ["H–H 0.76 Å, order 1.00"], "dipole_D": 0.0, "symmetry_number": 2}}, "reaction_enthalpy_at_298_K_kJ_mol": {"ωB97M-V": -59.0, "PW6B95-D3(BJ)": -69.0, "PBE0-D3(BJ)": -56.0, "r²SCAN-D4": -74.7, "range": "18.7 kJ/mol, 29% of their mean size", "signs": "agree"}, "of_which_zero_point_kJ_mol": -5.2, "reaction_entropy_at_298_K_J_mol_K": 13.8, "ωB97M-V_reaction_free_energy_at_1_bar_kJ_mol": {"100 °C": -64.7, "200 °C": -67.0, "300 °C": -69.6, "400 °C": -72.3}, "paths": [{"whole_spin": "doublet", "tries": 224, "path": "The lowest found. A lower one may exist.", "stages": [{"saddle_between": "the reactants' complex and the products' complex, by descents on the potential, whose saddle is like this one", "imaginary_mode_cm-1": "803i", "enthalpy_over_the_free_reactants_at_298_K_kJ_mol": {"ωB97M-V": 18.6, "PW6B95-D3(BJ)": 4.5, "PBE0-D3(BJ)": 2.5, "r²SCAN-D4": -16.7, "range": "35.3 kJ/mol, 334% of their mean size", "signs": "differ"}, "of_which_zero_point_kJ_mol": -1.1, "entropy_at_298_K_J_mol_K": -102.1, "parting": ["C–H 1.28 Å, order 0.59"], "forming": ["H–H 1.06 Å, order 0.35"], "other_bonds_between_the_two": ["Ga–H 2.08 Å, order 0.27"], "charge_on_the_first_reactants_atoms_e": 0.01, "spin_on_them": 0.68, "structure_Å": "Ga 0.00 0.00 0.00; C 0.90 -1.76 -0.17; H 0.45 -2.42 0.60; H 0.64 -2.21 -1.14; C 2.42 -1.70 0.01; H 2.69 -1.26 0.99; H 2.89 -2.69 -0.04; H 2.89 -1.07 -0.76; C -1.83 0.41 -0.63; H -1.89 1.49 -0.88; H -2.51 0.27 0.23; C -2.27 -0.45 -1.82; H -3.30 -0.22 -2.14; H -2.24 -1.52 -1.57; H -1.62 -0.31 -2.69; C 0.94 1.33 1.20; H 1.45 0.80 2.02; H 0.22 2.05 1.62; C 1.89 1.96 0.24; H 1.59 1.48 -0.91; H 1.77 3.04 0.04; H 2.95 1.67 0.32; H 1.06 0.85 -1.58"}], "lowest_complexes_found": [{"what": "the reactants' complex", "enthalpy_over_the_free_reactants_at_298_K_kJ_mol": {"ωB97M-V": -74.3, "PW6B95-D3(BJ)": -79.5, "PBE0-D3(BJ)": -74.1, "r²SCAN-D4": -93.9, "range": "19.8 kJ/mol, 25% of their mean size", "signs": "agree"}, "entropy_at_298_K_J_mol_K": -88.6, "parting": ["C–H 1.10 Å, order 0.97"], "forming": ["H–H 3.17 Å, order 0.00"], "other_bonds_between_the_two": ["Ga–H 1.59 Å, order 0.95"], "charge_on_the_first_reactants_atoms_e": 0.16, "spin_on_them": 0.98}]}], "rates": {"°C": [100, 200, 300, 400], "log10_rate_constant_cm3_per_molecule_and_s": {"ωB97M-V": [-14.1, -13.4, -13.0, -12.6], "PW6B95-D3(BJ)": [-12.2, -11.9, -11.7, -11.5], "PBE0-D3(BJ)": [-11.9, -11.7, -11.5, -11.3], "r²SCAN-D4": [-9.5, -9.7, -9.8, -9.9], "range": [4.6, 3.7, 3.2, 2.7]}, "ωB97M-V_log10_chance_per_collision": [-5.5, -4.8, -4.4, -4.1], "ωB97M-V_limited_at_300_°C_by": "a saddle", "ωB97M-V_tunnelling_factor_at_the_highest_saddle": [1.5, 1.3, 1.2, 1.1]}, "run_times": ["search over shapes, conformers and spins, with the learned potential OrbMol-v2, 3 runs (2 to 22 atoms): 12 to 103 s each on 4 vCPUs (AMD EPYC, Intel Xeon).", "ωB97X-D3(BJ) relaxations and vibrations, and single points in four functionals, in PySCF, 2 runs (21 to 22 atoms): 920 to 1,628 s each on 8 vCPUs (AMD EPYC).", "ωB97X-D3(BJ) relaxations and vibrations, and single points in four functionals, in PySCF, 2 runs (1 to 2 atoms): 3 to 8 s each on 4 vCPUs (AMD EPYC).", "search for a reaction's path, with the learned potential OrbMol-v2, 2 runs (23 atoms): 606 to 687 s each on 16 vCPUs (AMD EPYC).", "ωB97X-D3(BJ) saddle search and vibrations, and single points in four functionals, in PySCF (23 atoms): 1,999 s on 8 vCPUs (AMD EPYC).", "ωB97X-D3(BJ) relaxation of a complex, its vibrations, and single points in four functionals, in PySCF (23 atoms): 1,463 s on 8 vCPUs (AMD EPYC)."]}